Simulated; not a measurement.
{"series": "Adsorption of the chlorosilanes on TiN(111), with a full layer of O in the places of the next N, and H on one O in three, beyond DFT", "what_changes": "the number of Cl", "about": "These values are gathered from the members' own records, and the series may have further members that aren't given here. A pair of members is compared in the methods that have both. The methods disagree on it if two put it in opposite orders, each by more than any stated margin, and it's otherwise too close to tell if one is within that margin. Signs are counted likewise. A percentage is null where the mean size is within the margin. Agreement between methods doesn't show that they're right.", "quantities": [{"quantity": "adsorption energy, in eV", "methods_and_checks": ["Plane-wave PAW DFT, with one adsorbate in a periodic slab's cell. A learned potential proposed the poses, r²SCAN+rVV10 relaxed the best, and the other functionals took its lowest structure, which they relaxed again on metals and left as it was elsewhere, so another form may be lower in them. Each value is for the lowest structure found in which the adsorbate stays whole, counted from the clean slab and the free adsorbate, and is negative for binding. A member that reacted in every start, or in effect in its lowest structure, is missing. Reactions weren't searched for and no barrier was calculated, so a member with no remark on a lower product may be only metastable too. Members can also differ in their cell, as each one's coverage shows, and unlike surfaces in their slab's thickness and in how fully they're ended. The methods beyond DFT are single points on r²SCAN+rVV10's structures. The RPA takes the whole slab and PBEsol's orbitals, and rSE adds renormalised single excitations. A CCSD(T)-corrected value is RPA+rSE's on the slab, or failing that r²SCAN+rVV10's, plus CCSD(T)'s difference from it on a capped cluster."], "members": [{"member": "SiH4", "note": "1.1 per nm²; no bond to the surface; in r²SCAN+rVV10 its class is unchecked against measurements; in RPA its class is unchecked against measurements", "RPA": -0.25, "r²SCAN+rVV10": -0.31, "rev-vdW-DF2": -0.29, "vdW-DF2": -0.32}, {"member": "SiCl4", "note": "1.1 per nm²; no bond to the surface; in r²SCAN+rVV10 its class is unchecked against measurements; in RPA its class is unchecked against measurements", "RPA": -0.44, "r²SCAN+rVV10": -0.52, "rev-vdW-DF2": -0.46, "vdW-DF2": -0.49}], "agreement": {"margin": 0.05, "all methods": {"on_each_member's_sign": {"agree": 2, "disagree": 0}, "on_each_pair's_order": {"agree": 1, "disagree": 0}}, "r²SCAN+rVV10 against RPA": {"on_each_member's_sign": {"agree": 2, "disagree": 0}, "on_each_pair's_order": {"agree": 1, "disagree": 0}, "mean_difference": -0.07, "mean_absolute_difference_as_percent_of_the_mean_size": 20.3, "mean_absolute_difference_in_changes_between_members_as_percent_of_their_mean_size": 10.5}, "rev-vdW-DF2 against RPA": {"on_each_member's_sign": {"agree": 2, "disagree": 0}, "on_each_pair's_order": {"agree": 1, "disagree": 0}, "mean_difference": -0.03, "mean_absolute_difference_as_percent_of_the_mean_size": 8.7, "mean_absolute_difference_in_changes_between_members_as_percent_of_their_mean_size": 10.5}, "vdW-DF2 against RPA": {"on_each_member's_sign": {"agree": 2, "disagree": 0}, "on_each_pair's_order": {"agree": 1, "disagree": 0}, "mean_difference": -0.06, "mean_absolute_difference_as_percent_of_the_mean_size": 17.4, "mean_absolute_difference_in_changes_between_members_as_percent_of_their_mean_size": 10.5}}}]}